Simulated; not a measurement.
{"formula": "CmAsO4", "space_group": "I4_1/a", "property": "orbital make-up of the electronic states", "method": {"name": "r²SCAN, with Löwdin's projections of the states", "program": "our DFT code", "known_error": "In our tests on 61 crystals, our DFT code and VASP agreed within 0.05 eV on a centre and 1 point on a share nine times in ten, but another choice of orbitals often changes a share by 10 to 60% of itself, and typically moves a centre by 0.1 eV, or by 0.3 for an early metal's d and 0.7 for a metal's p."}, "notes": ["Our DFT code projects the states on free atoms' orbitals, made orthogonal by Löwdin's method, and our own script averages over energy, so counts and shares are approximate.", "A shell's centre is the mean energy of the middle 80% of its filled states, over all its element's atoms, and its marks are the means around their 10% and 90% points. Its count includes its share of the bonds, so a formally empty shell has one too.", "What a shell has below the lowest energy that is counted, as in the 2s bands of N, O and F, is left out, so its count can be short.", "Energies are from the valence-band top, and states are counted down to −12 eV, or −17 for As 4s. A shell may have gaps between its marks, so its centre is a mean and needn't be a level. Weight in a distant band can pull a mark far out, and the centre too.", "In reality the 5f states of Cm are much changed by spin–orbit coupling and by correlation, which are left out, so their figures are only a rough guide.", "The shares of the highest filled and the lowest empty state are means over any states that are degenerate with them. Those within 0.3 eV can differ, since a flatter band nearby can outweigh that state.", "The rest of the states lies in shells that aren't named, such as most elements' outer s, or in no orbital, as between the atoms. At the lowest empty state it is so large that the named shells are a poor description. Most metals' empty p shells aren't projected on, so their neighbours' counts and shares take in part of that weight.", "The d shell of Cm is wide enough to take in part of the neighbours' states, so its weight in the filled states can be too high.", "The remaining notes are on the crystal's structure and ground state.", "Nearly all the compounds of Cm from which the hull is built are copies of like elements' compounds, so a missing competing phase is likelier than usual.", "The gap in r²SCAN is typically 20 to 30% too narrow, by our tests.", "With spin–orbit coupling a gap in r²SCAN is usually too narrow, so it needn't be nearer the real one than the gap without.", "r²SCAN can choose the wrong magnetic order, or give one to a crystal that really has none."], "structure": {"origin_choice": 2, "cell": {"a": 5.104, "c": 11.563}, "sites": [["Cm", "4a", 0, 0.25, 0.125], ["As", "4b", 0, 0.25, 0.625], ["O", "16f", 0.1377, 0.0036, 0.7026]], "relaxed_in": "r²SCAN", "starting_structure": "a guess, made by putting other elements into another crystal's structure, with its cell estimated from like compounds, by learned potentials and a fit to DFT's volumes"}, "values": {"filled_shells": {"Cm 6d": {"electrons_per_atom": 1.1, "centre_eV": -3.47, "lower_mark_eV": -6.3, "upper_mark_eV": -1.3}, "Cm 5f": {"electrons_per_atom": 7.1, "centre_eV": -0.52, "lower_mark_eV": -1.8, "upper_mark_eV": -0.1}, "As 4s": {"electrons_per_atom": 0.6, "centre_eV": -8.63, "lower_mark_eV": -9.4, "upper_mark_eV": -8.1}, "As 4p": {"electrons_per_atom": 1.2, "centre_eV": -5.14, "lower_mark_eV": -5.7, "upper_mark_eV": -3.6}, "O 2p": {"electrons_per_atom": 4.9, "centre_eV": -2.72, "lower_mark_eV": -5.8, "upper_mark_eV": -0.7}}, "shares_within_0.3_eV_of_the_valence_band_top_percent": {"Cm 5f": 69, "O 2p": 28, "Cm 6d": 1, "the rest": 1}, "shares_within_0.3_eV_of_the_conduction_band_bottom_percent": {"Cm 5f": 30, "As 4s": 18, "O 2p": 15, "Cm 6d": 1, "the rest": 36}, "shares_of_the_highest_filled_state_percent": {"Cm 5f": 65, "O 2p": 33, "Cm 6d": 1, "the rest": 1}, "shares_of_the_lowest_empty_state_percent": {"As 4s": 20, "O 2p": 15, "Cm 5f": 14, "Cm 6d": 1, "the rest": 49}}, "ground_state": {"method": "r²SCAN", "program": "our DFT code", "energy_above_hull_meV_per_atom": 0, "magnetic_order": "antiferromagnetic"}, "run_times": {"this_property": ["Our DFT code, r²SCAN single point with density of states (12 atoms, 6×6×6 k-mesh, 12×12×12 k-mesh for the density of states, spin-polarised): 37 s on 16 vCPUs (AMD EPYC)."]}}